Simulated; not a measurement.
{"series": "Thermal ALD on ZrSi₂(021) from Zr(CH3O)(MeCp)2(CH3)", "what_changes": "the co-reactant", "about": "These values are gathered from the members' own records, and the series may have further members that aren't given here. A pair of members is compared in the methods that have both. The methods disagree on it if two put it in opposite orders, each by more than any stated margin, and it's otherwise too close to tell if one is within that margin. Signs are counted likewise. A percentage is null where the mean size is within the margin. Agreement between methods doesn't show that they're right.", "quantities": [{"quantity": "the width of the film's window of self-limited growth up to 400 °C, in K (25 for each temperature in it)", "methods_and_checks": ["Our own mean-field simulations of thermal ALD on one face of the film, every 25 °C from 50 to 650 °C, with rate constants from plane-wave DFT: rev-vdW-DF2's structures and vibrations, and each functional's single points. Doses are 10 Pa of the precursor for 2 s and 100 Pa of each co-reactant for 10 s. optB88-vdW is close kin to rev-vdW-DF2, and RPBE has no dispersion, which can give a molecule a false barrier to landing. The model has only the film's own surface and buries free carbon only where a quantity says so, so it can miss the decomposition that ends a real window. It assumes that by-products never return, so that an uphill cycle can run, that a dose of Si or B limits itself, and that just one layer of a compound film can react in a cycle, and mixes freely. It also assumes that H and a co-reactant's own species don't crowd the precursor's, though in DFT's layers they do. Many windows rest on that, so a note gives rev-vdW-DF2's value with shared crowding where it differs. Each cycle has its own list of steps, whose choice can change a carbon-bearing precursor's growth hundreds of times, and decide whether there is any. A full layer can jam, since a step's products need their whole size in it, which can give a false lack of growth. Growth can be very sensitive to those sizes: making one residue 7% smaller cut one cycle's a hundredfold, and giving fragments that differ only in H their own sizes, in place of one, moved some onsets by over 200 K, in several functionals alike. Growth counts as the film's where it's near its composition, the precursor doesn't go on depositing with its residues, and no one foreign solid stays favoured, with over one atom a nm² of its foreign elements on the face, through all the doses (in unlimited growth, the precursor's) of the last cycle, or of most of the last ones where they swing. One usually is after some dose, so a real film may be impure. Growth doesn't count as self-limited where a longer dose of the precursor, or of a co-reactant with Al or Zn, was found to raise the deposit steeply, to several layers. All four functionals put every checked deposition from a halide, a carbonyl or RuO4 too far uphill, by about half of its enthalpy's mean size, so a lack of growth, or etching, may be false even where they agree. This model missed our pass mark against published processes (70% of each outcome right, and temperatures within 50 K, better than guessing their median and 75% in order). So did an earlier version, whose cases guided its changes. It ran at its own doses, on flat faces, and is fitted to no case, but wasn't built blind to any. Growth counted, self-limited or not, at any temperature that the paper tried, unless one foreign solid stayed favoured. The figures are rev-vdW-DF2's. Its new cases are too few for a pass. Of 6 processes that grew the metal, it grew it in 3, but all of those are just old cases with one more dose. In 6 that grew an oxide or a nitride, it grew no metal, but nothing else either. For 7 precursors, its temperatures of decomposition were a mean 219 K from the published ones (42% of the absolute temperature; +162 K with its sign), or 120 K (23%; +40 K) if their carbon can become graphite, against 85 K for guessing their median. Many of the published ones are only upper bounds, and one is disputed. On the old cases, which are no test of the changes, it grew the metal in 19 of the 24 that did (RPBE in 4, and rev-vdW-DF2 in 2 if every adsorbate crowds every other), and wrongly in 3 of the 11 that didn't. It was off by 78 K (16%; +58 K) in 18 lowest reported temperatures of growth, against 47 K for guessing, and by 267 K (50%; +255 K) in 8 of decomposition, or 126 K (24%; +37 K) with graphite, against 86 K. Temperatures outside 50 to 650 °C count as those ends, and without graphite 9 of the 15 precursors didn't decompose below 650 °C. Most of the processes that grew the metal burn the ligands of Ru, Rh or Ir, and none confirms the model's growth from a chloride, or of a silicide or an aluminide. The model also missed our pass mark on published processes for Co, Cu, Ni, Pt, W and four nitrides, with no silicide or aluminide among them. They were listed beforehand, but the model was then changed after runs on closely related cycles, and a few weren't calculated. In rev-vdW-DF2 it grew the metal in 13 of 15 that did (7 if every adsorbate crowds every other, and 4 in RPBE), though two of those were only a Cu precursor's own decomposition. The count stayed at 13 until more of nitrogen's steps were added, which made it 14, but that came after these results had been seen, so the gain is no test. It grew the metal in just 2 of 12 more that had been set aside as poorer tests. It grew a conducting nitride in 2 of 10 that did, and only from 450 °C. Of 28 that gave an oxide, another nitride or nothing, it wrongly grew the conductor in 11 (4 with that crowding), and nothing in 14. With O₂ or O₃ as the only co-reactant, all 12 processes of Co, Cu, Ni and W really gave oxides, but it gave the metal in 7. It was off by a mean 122 K (23% of the absolute temperature; +89 K with its sign) in 11 lowest reported temperatures of growth, most of all on the nitrides, against 79 K for guessing their median. In 11 temperatures of decomposition, many only bounds and none on Cu or Ni, it was off by 264 K (51%; +264 K), or 135 K (26%; +84 K) with graphite, against 66 K. Those figures count as 650 °C the 2 that didn't grow below that, and the 7 that didn't decompose (1 with graphite)."], "members": [{"member": "Si2Cl6 and then H2", "note": "The precursor's carbon has no sink in the model's main runs, so any that stays shuts the face, and limits the growth by assumption. A lack of deposition by the precursor alone, or a window's upper end, is therefore no sign that it's stable. In the other limit, if its carbon can also become graphite with no barrier, which may be too easy, the precursor alone first goes on depositing at 500 °C in rev-vdW-DF2. Only bare C atoms and chains become graphite, so any other fragments can jam the face, and delay that by over 100 K. Near or below the simulated amounts of O*, DFT's layers rebuild the face or react, so their saturation is unsure, and a real face may go on reacting.", "rev-vdW-DF2": 0.0, "r²SCAN+rVV10": 0.0, "optB88-vdW": 0.0, "RPBE": 0.0}, {"member": "Si2H6", "note": "The precursor's carbon has no sink in the model's main runs, so any that stays shuts the face, and limits the growth by assumption. A lack of deposition by the precursor alone, or a window's upper end, is therefore no sign that it's stable. In the other limit, if its carbon can also become graphite with no barrier, which may be too easy, the precursor alone first goes on depositing at 500 °C in rev-vdW-DF2. Only bare C atoms and chains become graphite, so any other fragments can jam the face, and delay that by over 100 K.", "rev-vdW-DF2": 0.0, "r²SCAN+rVV10": 0.0, "optB88-vdW": 0.0, "RPBE": 0.0}, {"member": "Si3H8", "note": "The precursor's carbon has no sink in the model's main runs, so any that stays shuts the face, and limits the growth by assumption. A lack of deposition by the precursor alone, or a window's upper end, is therefore no sign that it's stable. In the other limit, if its carbon can also become graphite with no barrier, which may be too easy, the precursor alone first goes on depositing at 500 °C in rev-vdW-DF2. Only bare C atoms and chains become graphite, so any other fragments can jam the face, and delay that by over 100 K.", "rev-vdW-DF2": 0.0, "r²SCAN+rVV10": 0.0, "optB88-vdW": 0.0, "RPBE": 0.0}, {"member": "SiCl4 and then H2", "note": "The precursor's carbon has no sink in the model's main runs, so any that stays shuts the face, and limits the growth by assumption. A lack of deposition by the precursor alone, or a window's upper end, is therefore no sign that it's stable. In the other limit, if its carbon can also become graphite with no barrier, which may be too easy, the precursor alone first goes on depositing at 500 °C in rev-vdW-DF2. Only bare C atoms and chains become graphite, so any other fragments can jam the face, and delay that by over 100 K. ", "rev-vdW-DF2": 0.0, "r²SCAN+rVV10": 0.0, "optB88-vdW": 0.0, "RPBE": 0.0}, {"member": "SiH2Cl2", "note": "The precursor's carbon has no sink in the model's main runs, so any that stays shuts the face, and limits the growth by assumption. A lack of deposition by the precursor alone, or a window's upper end, is therefore no sign that it's stable. In the other limit, if its carbon can also become graphite with no barrier, which may be too easy, the precursor alone first goes on depositing at 500 °C in rev-vdW-DF2. Only bare C atoms and chains become graphite, so any other fragments can jam the face, and delay that by over 100 K. ", "rev-vdW-DF2": 0.0, "r²SCAN+rVV10": 0.0, "optB88-vdW": 0.0, "RPBE": 0.0}, {"member": "SiH2I2", "note": "The precursor's carbon has no sink in the model's main runs, so any that stays shuts the face, and limits the growth by assumption. A lack of deposition by the precursor alone, or a window's upper end, is therefore no sign that it's stable. In the other limit, if its carbon can also become graphite with no barrier, which may be too easy, the precursor alone first goes on depositing at 500 °C in rev-vdW-DF2. Only bare C atoms and chains become graphite, so any other fragments can jam the face, and delay that by over 100 K. ", "rev-vdW-DF2": 0.0, "r²SCAN+rVV10": 0.0, "optB88-vdW": 0.0, "RPBE": 0.0}, {"member": "SiH3CH3", "note": "The precursor's carbon has no sink in the model's main runs, so any that stays shuts the face, and limits the growth by assumption. A lack of deposition by the precursor alone, or a window's upper end, is therefore no sign that it's stable. In the other limit, if its carbon can also become graphite with no barrier, which may be too easy, the precursor alone first goes on depositing at 500 °C in rev-vdW-DF2. Only bare C atoms and chains become graphite, so any other fragments can jam the face, and delay that by over 100 K.", "rev-vdW-DF2": 0.0, "r²SCAN+rVV10": 0.0, "optB88-vdW": 0.0, "RPBE": 0.0}, {"member": "SiH3Cl", "note": "The precursor's carbon has no sink in the model's main runs, so any that stays shuts the face, and limits the growth by assumption. A lack of deposition by the precursor alone, or a window's upper end, is therefore no sign that it's stable. In the other limit, if its carbon can also become graphite with no barrier, which may be too easy, the precursor alone first goes on depositing at 500 °C in rev-vdW-DF2. Only bare C atoms and chains become graphite, so any other fragments can jam the face, and delay that by over 100 K.", "rev-vdW-DF2": 0.0, "r²SCAN+rVV10": 0.0, "optB88-vdW": 0.0, "RPBE": 0.0}, {"member": "SiH3N(CH3)2", "note": "The precursor's carbon has no sink in the model's main runs, so any that stays shuts the face, and limits the growth by assumption. A lack of deposition by the precursor alone, or a window's upper end, is therefore no sign that it's stable. In the other limit, if its carbon can also become graphite with no barrier, which may be too easy, the precursor alone first goes on depositing at 500 °C in rev-vdW-DF2. Only bare C atoms and chains become graphite, so any other fragments can jam the face, and delay that by over 100 K.", "rev-vdW-DF2": 0.0, "r²SCAN+rVV10": 0.0, "optB88-vdW": 0.0, "RPBE": 0.0}, {"member": "SiH4", "note": "The precursor's carbon has no sink in the model's main runs, so any that stays shuts the face, and limits the growth by assumption. A lack of deposition by the precursor alone, or a window's upper end, is therefore no sign that it's stable. In the other limit, if its carbon can also become graphite with no barrier, which may be too easy, the precursor alone first goes on depositing at 500 °C in rev-vdW-DF2. Only bare C atoms and chains become graphite, so any other fragments can jam the face, and delay that by over 100 K.", "rev-vdW-DF2": 0.0, "r²SCAN+rVV10": 0.0, "optB88-vdW": 0.0, "RPBE": 0.0}, {"member": "SiH4 and then H2", "note": "The precursor's carbon has no sink in the model's main runs, so any that stays shuts the face, and limits the growth by assumption. A lack of deposition by the precursor alone, or a window's upper end, is therefore no sign that it's stable. In the other limit, if its carbon can also become graphite with no barrier, which may be too easy, the precursor alone first goes on depositing at 500 °C in rev-vdW-DF2. Only bare C atoms and chains become graphite, so any other fragments can jam the face, and delay that by over 100 K. Near or below the simulated amounts of O*, DFT's layers rebuild the face or react, so their saturation is unsure, and a real face may go on reacting.", "rev-vdW-DF2": 0.0, "r²SCAN+rVV10": 0.0, "optB88-vdW": 0.0, "RPBE": 0.0}, {"member": "SiHCl3 and then H2", "note": "The precursor's carbon has no sink in the model's main runs, so any that stays shuts the face, and limits the growth by assumption. A lack of deposition by the precursor alone, or a window's upper end, is therefore no sign that it's stable. In the other limit, if its carbon can also become graphite with no barrier, which may be too easy, the precursor alone first goes on depositing at 500 °C in rev-vdW-DF2. Only bare C atoms and chains become graphite, so any other fragments can jam the face, and delay that by over 100 K. In rev-vdW-DF2 at 375 °C a dose converts or removes nearly all of the main solid in the one layer within reach, so with a deeper reach it might go on. Near or below the simulated amounts of Cl*, DFT's layers rebuild the face or react, so their saturation is unsure, and a real face may go on reacting.", "rev-vdW-DF2": 0.0, "r²SCAN+rVV10": 0.0, "optB88-vdW": 0.0, "RPBE": 0.0}], "agreement": {"margin": 25.0, "all methods but RPBE": {"on_each_member's_sign": {"agree": 0, "disagree": 0, "too_close_to_tell": 12}, "on_each_pair's_order": {"agree": 0, "disagree": 0, "too_close_to_tell": 66}}, "all methods": {"on_each_member's_sign": {"agree": 0, "disagree": 0, "too_close_to_tell": 12}, "on_each_pair's_order": {"agree": 0, "disagree": 0, "too_close_to_tell": 66}}, "r²SCAN+rVV10 against rev-vdW-DF2": {"on_each_member's_sign": {"agree": 0, "disagree": 0, "too_close_to_tell": 12}, "on_each_pair's_order": {"agree": 0, "disagree": 0, "too_close_to_tell": 66}, "mean_difference": 0.0, "mean_absolute_difference_as_percent_of_the_mean_size": null, "mean_absolute_difference_in_changes_between_members_as_percent_of_their_mean_size": null}, "optB88-vdW against rev-vdW-DF2": {"on_each_member's_sign": {"agree": 0, "disagree": 0, "too_close_to_tell": 12}, "on_each_pair's_order": {"agree": 0, "disagree": 0, "too_close_to_tell": 66}, "mean_difference": 0.0, "mean_absolute_difference_as_percent_of_the_mean_size": null, "mean_absolute_difference_in_changes_between_members_as_percent_of_their_mean_size": null}, "RPBE against rev-vdW-DF2": {"on_each_member's_sign": {"agree": 0, "disagree": 0, "too_close_to_tell": 12}, "on_each_pair's_order": {"agree": 0, "disagree": 0, "too_close_to_tell": 66}, "mean_difference": 0.0, "mean_absolute_difference_as_percent_of_the_mean_size": null, "mean_absolute_difference_in_changes_between_members_as_percent_of_their_mean_size": null}}}]}